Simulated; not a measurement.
{"formula": "FrPt2S3", "space_group": "R-3m", "property": "effective masses", "method": {"name": "r²SCAN+rVV10 without spin–orbit coupling or phonons, as the bare bands' conductivity masses, averaged over each edge's carriers at 300 K", "program": "The DFT code and BoltzTraP2 26.3.1", "known_error": "In our tests against HSE06 with spin–orbit coupling, r²SCAN's mean masses were 8% off for the electrons of 12 semiconductors and 13% off for the holes of nine, which were mostly too light."}, "notes": ["A carrier's mass is the harmonic mean over directions.", "The distance to the next band is the least at one k-point, among the states within 0.1 eV of the edge.", "Spin–orbit coupling on its heavy atoms can change the masses markedly.", "Coordinates of k are in the reciprocal axes of the conventional cell.", "The remaining notes are on the crystal's structure and ground state.", "Nearly all the compounds of Fr from which the hull is built are copies of like elements' compounds, so a missing competing phase is likelier than usual.", "The gap in r²SCAN+rVV10 is typically 20 to 30% too narrow, by our tests.", "With spin–orbit coupling a gap in r²SCAN+rVV10 is usually too narrow, so it needn't be nearer the real one than the gap without."], "caution": "Some of these results are doubtful; see the notes after them.", "structure": {"cell": {"a": 7.076, "c": 21.473}, "sites": [["Fr", "6c", 0, 0, 0.195], ["Pt", "3a", 0, 0, 0], ["Pt", "9e", 0.5, 0, 0], ["S", "18h", 0.1627, 0.8373, 0.6118]], "relaxed_in": "r²SCAN+rVV10", "starting_structure": "a guess, made by putting other elements into another crystal's structure, with its cell estimated from like compounds, by learned potentials and a fit to DFT's volumes"}, "values": {"electron_mass_mₑ": 0.55, "electron_masses_by_direction_mₑ": {"in the ab plane": 0.42, "along c": 1.4}, "electron_density_of_states_mass_mₑ": 1.4, "effective_density_of_conduction_states_at_300_K_per_cm3": 4.2e+19, "conduction_bottom_at": "zone-boundary point k = (0, 0.5, 1)", "distance_to_the_next_conduction_band_eV": 0.62, "hole_mass_mₑ": 2.0, "hole_masses_by_direction_mₑ": {"in the ab plane": 1.7, "along c": 3.5}, "hole_density_of_states_mass_mₑ": 7.4, "effective_density_of_valence_states_at_300_K_per_cm3": 5.1e+20, "valence_top_at": "near k = (0.21, 0.26, 1.44)", "distance_to_the_next_valence_band_eV": 0.07}, "ground_state": {"method": "r²SCAN+rVV10", "program": "dft", "energy_above_hull_meV_per_atom": 0, "magnetic_order": "none"}, "notes_on_the_results": {"notes": ["With spin–orbit coupling the valence top is at Γ, so the holes' masses may differ from these."]}, "run_times": {"this_property": ["r²SCAN+rVV10 single point with band energies, 2 runs (12 atoms, 50 k-points): 21 s (bands at 1 k-point) and 36 s (bands at 28 k-points) on 4 vCPUs (Intel Xeon).", "r²SCAN+rVV10 single point with band energies, 5 runs (12 atoms, 50 k-points): from 14 s (bands at 167 k-points) to 45 s (bands at 320 k-points) on 16 vCPUs, summing to 2.2 min.", "BoltzTraP2, band interpolation and Boltzmann transport (12 atoms, 7 bands, 523 irreducible k-points): 23 s on 4 vCPUs (AMD EPYC).", "Together these used 40 vCPU-minutes."]}}